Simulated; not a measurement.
{"formula": "In2SiS3", "space_group": "P-1", "property": "infrared spectrum", "method": {"name": "r²SCAN+rVV10, from the harmonic vibrations at Γ and the Born charges, with the response to a field in r²SCAN", "program": "dft", "known_error": "In our tests of r²SCAN on 200 measured infrared and Raman lines of 41 crystals, half of the frequencies were within 1.6% and nine in ten within 7%, soft ones worst, but no intensity was compared with a measurement."}, "notes": ["By symmetry, the optical modes are 18Ag, seen in Raman spectra alone; and 15Au, seen in infrared spectra alone.", "Only a few kinds of bond are examined in naming a mode's motion, so it may also stretch others.", "The lines are at their harmonic, transverse frequencies. Stability away from Γ wasn't calculated. Intensities are areas, averaged over directions and for a mole of the formula as it's written. A relative one has the largest as 100, and is null where symmetry forbids the line. Only the main shares of the kinetic energy are given."], "caution": "The crystal's structure or ground state is in some doubt; see the notes after the results.", "values": {"infrared_active_lines": 15, "strongest_line_cm-1": 493, "its_intensity_km_per_mol": 670, "total_intensity_km_per_mol": 2638, "highest_polar_longitudinal_frequency_cm-1": 572, "lines": [{"frequency_cm-1": 32, "symmetry": "Au", "relative_intensity": 7, "raman_active": false, "kinetic_energy": "In 85%"}, {"frequency_cm-1": 33, "symmetry": "Ag", "relative_intensity": null, "raman_active": true, "kinetic_energy": "In 97%"}, {"frequency_cm-1": 46, "symmetry": "Ag", "relative_intensity": null, "raman_active": true, "kinetic_energy": "In 82%, S 16%"}, {"frequency_cm-1": 47, "symmetry": "Ag", "relative_intensity": null, "raman_active": true, "kinetic_energy": "In 96%"}, {"frequency_cm-1": 54, "symmetry": "Au", "relative_intensity": 4, "raman_active": false, "kinetic_energy": "In 86%"}, {"frequency_cm-1": 54, "symmetry": "Ag", "relative_intensity": null, "raman_active": true, "kinetic_energy": "In 94%"}, {"frequency_cm-1": 64, "symmetry": "Au", "relative_intensity": 10, "raman_active": false, "kinetic_energy": "In 52%, S 37%"}, {"frequency_cm-1": 67, "symmetry": "Ag", "relative_intensity": null, "raman_active": true, "kinetic_energy": "In 93%"}, {"frequency_cm-1": 77, "symmetry": "Au", "relative_intensity": 22, "raman_active": false, "kinetic_energy": "In 51%, S 40%"}, {"frequency_cm-1": 77, "symmetry": "Ag", "relative_intensity": null, "raman_active": true, "kinetic_energy": "In 75%, S 25%"}, {"frequency_cm-1": 94, "symmetry": "Ag", "relative_intensity": null, "raman_active": true, "kinetic_energy": "S 78%", "motion": "turns Si₂S₆ groups"}, {"frequency_cm-1": 94, "symmetry": "Au", "relative_intensity": 27, "raman_active": false, "kinetic_energy": "S 46%, In 41%"}, {"frequency_cm-1": 103, "symmetry": "Au", "relative_intensity": 27, "raman_active": false, "kinetic_energy": "In 60%, S 32%"}, {"frequency_cm-1": 109, "symmetry": "Au", "relative_intensity": 14, "raman_active": false, "kinetic_energy": "S 83%", "motion": "bends Si₂S₆ groups"}, {"frequency_cm-1": 118, "symmetry": "Ag", "relative_intensity": null, "raman_active": true, "kinetic_energy": "S 67%, In 21%", "motion": "turns Si₂S₆ groups"}, {"frequency_cm-1": 127, "symmetry": "Ag", "relative_intensity": null, "raman_active": true, "kinetic_energy": "S 76%, In 22%", "motion": "turns Si₂S₆ groups"}, {"frequency_cm-1": 149, "symmetry": "Au", "relative_intensity": 8, "raman_active": false, "kinetic_energy": "S 87%", "motion": "bends Si₂S₆ groups"}, {"frequency_cm-1": 170, "symmetry": "Ag", "relative_intensity": null, "raman_active": true, "kinetic_energy": "S 90%", "motion": "bends Si₂S₆ groups"}, {"frequency_cm-1": 179, "symmetry": "Ag", "relative_intensity": null, "raman_active": true, "kinetic_energy": "S 91%", "motion": "bends Si₂S₆ groups"}, {"frequency_cm-1": 195, "symmetry": "Au", "relative_intensity": 35, "raman_active": false, "kinetic_energy": "S 89%", "motion": "bends Si₂S₆ groups"}, {"frequency_cm-1": 197, "symmetry": "Ag", "relative_intensity": null, "raman_active": true, "kinetic_energy": "S 79%, Si 19%", "motion": "bends Si₂S₆ groups"}, {"frequency_cm-1": 210, "symmetry": "Au", "relative_intensity": 28, "raman_active": false, "kinetic_energy": "S 88%", "motion": "bends Si₂S₆ groups"}, {"frequency_cm-1": 231, "symmetry": "Ag", "relative_intensity": null, "raman_active": true, "kinetic_energy": "S 71%, Si 28%", "motion": "bends Si₂S₆ groups"}, {"frequency_cm-1": 233, "symmetry": "Au", "relative_intensity": 15, "raman_active": false, "kinetic_energy": "S 87%", "motion": "bends Si₂S₆ groups"}, {"frequency_cm-1": 275, "symmetry": "Ag", "relative_intensity": null, "raman_active": true, "kinetic_energy": "S 74%, Si 26%", "motion": "bends Si₂S₆ groups"}, {"frequency_cm-1": 376, "symmetry": "Au", "relative_intensity": 5, "raman_active": false, "kinetic_energy": "S 95%", "motion": "stretches Si–S"}, {"frequency_cm-1": 395, "symmetry": "Ag", "relative_intensity": null, "raman_active": true, "kinetic_energy": "Si 53%, S 47%", "motion": "stretches Si–S antisymmetrically"}, {"frequency_cm-1": 404, "symmetry": "Ag", "relative_intensity": null, "raman_active": true, "kinetic_energy": "S 99%", "motion": "stretches Si–S symmetrically"}, {"frequency_cm-1": 493, "symmetry": "Au", "relative_intensity": 100, "raman_active": false, "kinetic_energy": "Si 61%, S 39%", "motion": "stretches Si–S"}, {"frequency_cm-1": 524, "symmetry": "Au", "relative_intensity": 30, "raman_active": false, "kinetic_energy": "Si 62%, S 38%", "motion": "stretches Si–S"}, {"frequency_cm-1": 550, "symmetry": "Ag", "relative_intensity": null, "raman_active": true, "kinetic_energy": "Si 64%, S 35%", "motion": "stretches Si–S"}, {"frequency_cm-1": 556, "symmetry": "Au", "relative_intensity": 60, "raman_active": false, "kinetic_energy": "Si 65%, S 35%", "motion": "stretches Si–S antisymmetrically"}, {"frequency_cm-1": 564, "symmetry": "Ag", "relative_intensity": null, "raman_active": true, "kinetic_energy": "Si 67%, S 33%", "motion": "stretches Si–S symmetrically"}]}, "structure": {"cell": {"a": 6.379, "b": 6.73, "c": 8.462, "alpha": 107.47, "beta": 94.14, "gamma": 116.65}, "sites": [["In", "2i", 0.0952, 0.361, 0.1767], ["In", "2i", 0.3612, 0.2504, 0.5639], ["Si", "2i", 0.4534, 0.0316, 0.1673], ["S", "2i", 0.1092, 0.9488, 0.2095], ["S", "2i", 0.279, 0.8249, 0.6094], ["S", "2i", 0.4385, 0.728, 0.9718]], "relaxed_in": "r²SCAN+rVV10", "starting_structure": "a guess, made by putting other elements into another crystal's structure, and relaxing or resizing it with learned potentials"}, "ground_state": {"method": "r²SCAN+rVV10", "program": "dft", "energy_above_hull_meV_per_atom": 83, "magnetic_order": "none"}, "notes_on_the_results": {"notes": ["The Born charges, as means over directions and each element's atoms, are 2.21 for In, 2.45 for Si and −2.29 for S. A line's dipole needn't follow from the mean Born charges, since their principal values run from 1.41 to 2.62 for In, from 1.33 to 3.54 for Si and from −3.88 to −1.41 for S.", "The remaining notes are on the crystal's structure and ground state.", "The crystal's strongest bonds, judged by their lengths, formed layers before its relaxation, and now form a three-dimensional network.", "At its size, the gap in r²SCAN+rVV10 is typically 20 to 40% too narrow, by our tests, and can be under half the real one."]}, "run_times": {"this_property": ["r²SCAN+rVV10 finite-difference Γ-point phonons with their ground state, 2 runs (12 atoms): 3.5 min (90 k-points) and 24 min (336 k-points) on 16 vCPUs.", "r²SCAN DFPT permittivity and Born charges with their ground state (12 atoms, 90 k-points, 245-point k-mesh for the density and further k-points of its own for the field's response): 2.7 min on 16 vCPUs (AMD EPYC).", "Together these used 7.9 vCPU-hours."]}}